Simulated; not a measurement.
{"solid": "PtO2", "about": "A crystal that was tested as a rival to conductors in their atomic layer deposition. It may be unstable, or no solid at these temperatures. It was relaxed from 2 structures of databases, of which the lowest goes on, with no shaking. No other forms were searched, so this needn't be the lowest or the usual one.", "method": "Plane-wave PAW DFT, with no Hubbard U or spin–orbit coupling. rev-vdW-DF2 made the structures, and the other functionals are single points on those. Each energy had a search for lower electronic states, and is extrapolated to no smearing. optB88-vdW is close kin to rev-vdW-DF2, so their agreement shows little, and RPBE has no dispersion, which leaves layered and molecular crystals strained or unbound. Every functional's thermal terms come from rev-vdW-DF2's harmonic phonons (by phonopy), at a fixed volume, with no electronic, magnetic or configurational entropy. Melting, sublimation and other changes of phase are ignored.", "lab_check": "This sort of solid hasn't been checked against measurements here.", "formation_in_eV_an_atom": {"from": "solid Pt and O₂ as an ideal gas at 1 bar", "static_energy": {"rev-vdW-DF2": -0.614, "r²SCAN+rVV10": -0.673, "optB88-vdW": -0.681, "RPBE": -0.293}, "agreement_on_that": "The methods agree on the sign, and range over 0.39 eV an atom, or 69% of their mean.", "enthalpy_at_298_K": {"rev-vdW-DF2": -0.597, "r²SCAN+rVV10": -0.656, "optB88-vdW": -0.664, "RPBE": -0.277}, "free_energy_at_200_°C": {"rev-vdW-DF2": -0.275, "r²SCAN+rVV10": -0.334, "optB88-vdW": -0.342, "RPBE": 0.045}, "free_energy_at_300_°C": {"rev-vdW-DF2": -0.208, "r²SCAN+rVV10": -0.267, "optB88-vdW": -0.275, "RPBE": 0.112}, "free_energy_at_400_°C": {"rev-vdW-DF2": -0.142, "r²SCAN+rVV10": -0.201, "optB88-vdW": -0.209, "RPBE": 0.179}}, "in_rev-vdW-DF2": {"space_group": "Pnnm (58)", "volume_in_Å³_an_atom": 10.87, "shortest_distances_in_Å": {"O–O": 2.526, "O–Pt": 2.018, "Pt–Pt": 3.17}, "structure": {"cell": {"a_Å": 4.512, "b_Å": 4.56, "c_Å": 3.17, "alpha": 90.0, "beta": 90.0, "gamma": 90.0}, "fractional_positions": "Pt 0.0000 0.0000 0.0000; Pt 0.5000 0.5000 0.5000; O 0.3629 0.2586 0.0000; O 0.6371 0.7414 0.0000; O 0.1371 0.7586 0.5000; O 0.8629 0.2414 0.5000"}, "other_forms": [{"space_group": "P4_2/mnm (136)", "higher_by_eV_an_atom": 0.046}], "phonons": {"atoms_in_the_supercell": 48, "highest_in_cm⁻¹_with_no_LO–TO_splitting": 691, "zero_point_energy_in_eV_an_atom": 0.076, "entropy_at_298_K_in_J/K_a_mole_of_formula_units": 49.8}}, "Kohn–Sham_gap_in_eV_on_the_k-mesh,_which_can_miss_the_band_edges_or_a_crossing": {"rev-vdW-DF2": 0.59, "r²SCAN+rVV10": 0.88, "optB88-vdW": 0.62, "RPBE": 0.63}, "run_times": ["rev-vdW-DF2 relaxation of a crystal, 2 runs (6 atoms): 6 to 7 s each on 16 vCPUs (AMD EPYC).", "rev-vdW-DF2 single point, with a search for lower electronic states, 2 runs (6 atoms): 7 to 12 s each on 16 vCPUs (AMD EPYC).", "r²SCAN+rVV10 single point, with a search for lower electronic states (6 atoms): 17 s on 16 vCPUs (AMD EPYC).", "optB88-vdW single point, with a search for lower electronic states (6 atoms): 7 s on 16 vCPUs (AMD EPYC).", "RPBE single point, with a search for lower electronic states (6 atoms): 6 s on 16 vCPUs (AMD EPYC).", "rev-vdW-DF2 forces for phonopy's finite displacements, in the DFT code (48 atoms): 30 s on 16 vCPUs (AMD EPYC)."]}